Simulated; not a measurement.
{"material": "amorphous As₃₅Si₉Te₄₃.₇S₁₂.₃", "family": "chalcogenide glasses", "design": {"Ge": 0, "As": 35, "Sb": 0, "Si": 9, "Ga": 0, "chalcogens": {"Te": 78, "S": 22}}, "nominal_atomic_percent": {"As": 35, "Si": 9, "Te": 43.68, "S": 12.32}, "method": "One small cell of this glass, which a learned potential quenched from the melt. r²SCAN-D3 in the DFT code relaxed the atoms without spin, in a cell whose volume the potential had set, and HSE06 was run on the result. A gap lies between a cell's highest filled and lowest empty levels at Γ. The gap without tail states leaves about four orbitals per hundred atoms out of each band. The formation energy is from the elements' crystals, with no correction. The quench is many orders of magnitude faster than any real melt's, and the glass has no hydrogen or pores, so a deposited film may be denser or lighter. This composition may crystallise or unmix when it is really melted. In tests r²SCAN-D3 lowered the potential's resting cells by 20 to 75 meV/atom, so the potential's structures are approximate.", "check_against_measurements": "None of these values has been checked against measurements.", "atoms_in_the_cell": {"As": 28, "S": 10, "Si": 8, "Te": 35}, "shows_crystalline_order": false, "formation_energy_ev_per_atom": -0.02, "r2scan_gap_ev": 0.768, "r2scan_gap_without_tail_states_ev": 1.294, "hse06_gap_ev": 1.102, "hse06_gap_without_tail_states_ev": 1.692, "relaxation": {"converged": true, "steps": 28, "energy_change_ev": -2.865, "largest_force_left_ev_per_angstrom": 0.051}, "structure_from_the_learned_potential": {"cubic_cell_side_angstrom": 13.732, "positions_angstrom": {"As": [[9.525, 13.709, 1.192], [8.894, 6.737, 10.489], [0.796, 11.63, 2.949], [12.073, 7.899, 11.676], [3.924, 6.14, 11.762], [6.982, 0.9, 8.171], [1.727, 5.582, 8.759], [3.359, 8.238, 6.997], [3.909, 7.732, 2.502], [1.591, 3.269, 12.244], [10.705, 5.557, 6.586], [4.097, 5.24, 9.439], [0.384, 6.633, 12.315], [7.354, 12.712, 0.505], [6.304, 1.222, 0.644], [2.223, 7.85, 11.204], [11.307, 4.274, 4.526], [0.584, 10.474, 13.028], [2.896, 5.82, 3.817], [3.263, 1.77, 8.001], [8.096, 8.853, 13.588], [9.375, 0.499, 5.113], [11.546, 2.22, 11.617], [7.632, 12.935, 6.426], [3.664, 12.262, 1.02], [10.694, 5.837, 11.922], [1.228, 12.473, 0.586], [8.473, 9.393, 8.124]], "S": [[7.039, 5.248, 13.546], [2.188, 7.647, 1.057], [9.777, 3.641, 1.386], [10.074, 10.781, 3.541], [12.706, 12.995, 3.283], [13.219, 9.827, 2.362], [7.883, 5.385, 3.345], [5.581, 7.671, 11.369], [8.016, 2.012, 4.077], [3.232, 9.628, 3.587]], "Si": [[2.519, 9.074, 13.231], [1.975, 8.883, 5.163], [7.362, 6.982, 12.313], [9.087, 12.669, 3.298], [11.742, 11.351, 2.358], [8.59, 5.437, 1.317], [0.542, 4.864, 10.738], [9.211, 3.686, 3.487]], "Te": [[10.635, 7.856, 5.324], [4.532, 6.193, 5.831], [11.019, 11.888, 0.018], [7.561, 2.081, 12.205], [9.135, 9.799, 11.395], [10.474, 0.614, 9.8], [7.973, 8.573, 5.688], [3.867, 13.321, 4.57], [0.95, 1.967, 2.505], [4.95, 13.247, 9.124], [3.534, 2.133, 3.47], [10.057, 7.482, 0.944], [12.777, 0.07, 7.999], [0.454, 10.646, 6.108], [1.363, 11.317, 10.657], [0.604, 6.85, 4.587], [4.935, 10.297, 6.413], [7.989, 4.398, 9.567], [12.462, 8.068, 9.116], [1.592, 13.349, 6.313], [8.156, 13.28, 11.322], [11.917, 4.303, 9.905], [9.642, 11.694, 7.625], [1.274, 3.49, 7.263], [6.654, 12.076, 3.046], [4.111, 2.785, 10.321], [6.073, 10.448, 8.914], [8.135, 4.964, 6.851], [11.83, 2.099, 5.896], [0.475, 4.095, 0.836], [5.456, 2.488, 6.713], [4.088, 0.557, 13.142], [0.205, 1.159, 11.577], [4.673, 10.385, 13.195], [12.62, 10.899, 9.445]]}}, "structure_relaxed_by_dft": {"cubic_cell_side_angstrom": 13.732, "positions_angstrom": {"As": [[9.688, 0.043, 0.993], [8.806, 6.643, 10.673], [1.033, 11.433, 2.845], [12.015, 7.887, 11.817], [3.674, 5.826, 11.521], [7.223, 0.995, 8.271], [0.968, 5.272, 8.901], [3.73, 8.219, 6.965], [4.318, 7.909, 2.441], [1.392, 3.214, 12.685], [10.685, 5.7, 6.57], [3.429, 4.903, 9.223], [0.319, 6.616, 12.415], [7.457, 12.893, 0.322], [6.588, 1.474, 0.475], [2.066, 7.66, 11.011], [11.161, 4.194, 4.639], [0.813, 10.408, 12.989], [3.388, 5.85, 3.577], [3.639, 1.261, 7.848], [7.47, 9.073, 13.37], [9.274, 0.603, 4.921], [11.134, 2.004, 12.164], [7.817, 13.049, 6.531], [4.139, 12.024, 0.648], [10.551, 5.9, 12.251], [1.663, 12.304, 0.529], [8.985, 9.38, 7.613]], "S": [[6.594, 5.492, 0.073], [2.91, 7.587, 0.697], [9.673, 4.017, 1.366], [10.222, 10.918, 3.47], [13.044, 12.929, 3.117], [13.232, 9.703, 2.233], [7.631, 5.445, 3.411], [5.409, 7.173, 10.896], [7.933, 2.154, 3.955], [3.26, 9.592, 3.532]], "Si": [[2.753, 9.028, 12.846], [2.192, 8.7, 5.203], [7.048, 6.97, 12.272], [9.154, 12.702, 3.071], [11.926, 11.346, 2.255], [8.294, 5.663, 1.379], [0.258, 4.631, 11.092], [9.106, 3.876, 3.455]], "Te": [[10.767, 7.865, 5.111], [4.695, 6.088, 5.809], [11.16, 11.896, 13.66], [7.658, 2.195, 11.932], [8.754, 9.978, 11.237], [10.977, 0.425, 10.04], [7.954, 8.89, 5.287], [3.218, 13.243, 4.217], [0.513, 2.658, 2.971], [5.229, 13.193, 8.976], [3.062, 2.234, 4.052], [9.483, 7.844, 0.942], [0.031, 1.182, 9.3], [0.38, 10.3, 5.935], [1.305, 11.291, 10.552], [1.036, 6.625, 4.402], [5.376, 10.164, 6.321], [7.996, 4.362, 9.537], [12.284, 8.176, 9.25], [1.831, 12.553, 6.624], [8.224, 13.195, 11.193], [11.581, 4.057, 10.506], [10.012, 11.879, 7.37], [0.385, 3.139, 7.417], [6.722, 12.345, 2.982], [3.682, 2.516, 10.151], [6.743, 9.94, 8.872], [8.131, 5.598, 7.081], [11.264, 2.003, 6.074], [0.644, 4.665, 1.121], [5.624, 2.232, 6.492], [4.132, 0.739, 13.534], [13.568, 1.165, 12.892], [4.624, 10.576, 12.204], [12.413, 10.905, 9.775]]}}, "run_times": ["a learned potential's quench at 0.5 K/ps in LAMMPS, 4 melts to a run, 4 runs (399 to 401 atoms): 4,586 to 5,233 s each on 4 vCPUs (AMD EPYC, Intel Xeon).", "a learned potential's quench of 6 small cells in LAMMPS (80 atoms): 198 s on 4 vCPUs (AMD EPYC).", "r²SCAN-D3 relaxation, 6 runs (80 to 81 atoms): 194 to 394 s each on 16 vCPUs (Intel Xeon).", "r²SCAN-D3 single point, 6 runs (80 to 81 atoms): 9 to 21 s each on 16 vCPUs (Intel Xeon).", "HSE06 single point, 6 runs (80 to 81 atoms): 37 to 76 s each on 16 vCPUs (Intel Xeon)."]}